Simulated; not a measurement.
{"formula": "NaAgF3", "space_group": "P2_1/c", "property": "band gap", "method": {"name": "HSE06, without phonons or spin–orbit coupling", "program": "dft", "known_error": "We have no test on such magnets, and in our tests on 44 magnetic insulators of 3d metals HSE06 missed the measured gap by 0.7 eV on average."}, "notes": ["Whether the gap is direct is judged in the zone of the magnetic cell, which is twice as large as the crystal's primitive cell and folds its bands.", "The remaining notes are on the crystal's structure and ground state.", "r²SCAN can choose the wrong magnetic order, or give one to a crystal that really has none."], "values": {"band_gap_eV": 2.59, "gap_type": "indirect", "least_direct_gap_eV": 2.71, "sizes_of_the_largest_moments_within_atomic_spheres_μB": {"Ag": 0.59, "F": 0.11}}, "structure": {"cell": {"a": 5.671, "b": 5.854, "c": 9.851, "beta": 121.17}, "sites": [["Na", "4e", 0.2052, 0.057, 0.7203], ["Ag", "2a", 0, 0, 0], ["Ag", "2d", 0.5, 0, 0.5], ["F", "4e", 0.1674, 0.6795, 0.3892], ["F", "4e", 0.1442, 0.1859, 0.463], ["F", "4e", 0.4342, 0.1033, 0.2829]], "relaxed_in": "r²SCAN", "starting_structure": "a guess, made by putting other elements into another crystal's structure, and relaxing or resizing it with learned potentials"}, "ground_state": {"method": "r²SCAN", "program": "dft", "energy_above_hull_meV_per_atom": 3, "band_gap_eV": 0.82, "magnetic_order": "antiferromagnetic"}, "run_times": {"this_property": ["HSE06 single point with band energies (40 atoms, 18 k-points, bands at 6 k-points, spin-polarised): 4.4 min on 32 vCPUs (Intel Xeon)."]}}